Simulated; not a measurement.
{"formula": "KHfSe2F", "space_group": "P2_1/m", "property": "orbital make-up of the electronic states", "method": {"name": "r²SCAN+rVV10, with Löwdin's projections of the states", "program": "our DFT code", "known_error": "In our tests on 61 crystals, our DFT code and VASP agreed within 0.05 eV on a centre and 1 point on a share nine times in ten, but another choice of orbitals often changes a share by 10 to 60% of itself, and typically moves a centre by 0.1 eV, or by 0.3 for an early metal's d and 0.7 for a metal's p."}, "notes": ["Our DFT code projects the states on free atoms' orbitals, made orthogonal by Löwdin's method, and our own script averages over energy, so counts and shares are approximate.", "A shell's centre is the mean energy of the middle 80% of its filled states, over all its element's atoms, and its marks are the means around their 10% and 90% points. Its count includes its share of the bonds, so a formally empty shell has one too.", "What a shell has below the lowest energy that is counted, as in the 2s bands of N, O and F, is left out, so its count can be short.", "Energies are from the valence-band top, and states are counted down to −12 eV, or −17 for K 3p. A shell may have gaps between its marks, so its centre is a mean and needn't be a level. Weight in a distant band can pull a mark far out, and the centre too.", "The shares of the highest filled and the lowest empty state are means over any states that are degenerate with them. Those within 0.3 eV can differ, since a flatter band nearby can outweigh that state.", "The rest of the states lies in shells that aren't named, such as most elements' outer s, or in no orbital, as between the atoms. Most metals' empty p shells aren't projected on, so their neighbours' counts and shares take in part of that weight.", "These states are calculated without spin–orbit coupling, which would split Hf 5d and Se 4p.", "The remaining notes are on the crystal's structure and ground state.", "The gap in r²SCAN+rVV10 is typically 20 to 30% too narrow, by our tests."], "values": {"filled_shells": {"K 3p": {"electrons_per_atom": 6.0, "centre_eV": -12.96, "lower_mark_eV": -13.1, "upper_mark_eV": -12.7}, "Hf 5d": {"electrons_per_atom": 2.2, "centre_eV": -3.08, "lower_mark_eV": -7.6, "upper_mark_eV": -1.1}, "Se 4p": {"electrons_per_atom": 4.7, "centre_eV": -1.85, "lower_mark_eV": -3.5, "upper_mark_eV": -0.6}, "F 2p": {"electrons_per_atom": 5.5, "centre_eV": -5.38, "lower_mark_eV": -5.9, "upper_mark_eV": -4.5}}, "shares_within_0.3_eV_of_the_valence_band_top_percent": {"Se 4p": 93, "Hf 5d": 4, "F 2p": 1, "the rest": 2}, "shares_within_0.3_eV_of_the_conduction_band_bottom_percent": {"Hf 5d": 75, "Se 4p": 15, "the rest": 11}, "shares_of_the_highest_filled_state_percent": {"Se 4p": 96, "Hf 5d": 2, "F 2p": 1, "the rest": 2}, "shares_of_the_lowest_empty_state_percent": {"Hf 5d": 74, "Se 4p": 12, "the rest": 14}}, "structure": {"cell": {"a": 7.531, "b": 3.839, "c": 8.899, "beta": 107.91}, "sites": [["K", "2e", 0.1899, 0.25, 0.3023], ["Hf", "2e", 0.3234, 0.25, 0.8206], ["Se", "2e", 0.655, 0.25, 0.3732], ["Se", "2e", 0.6987, 0.25, 0.9681], ["F", "2e", 0.0479, 0.25, 0.752]], "relaxed_in": "r²SCAN+rVV10", "starting_structure": "a guess, made by putting other elements into another crystal's structure, and relaxing or resizing it with learned potentials"}, "ground_state": {"method": "r²SCAN+rVV10", "program": "our DFT code", "energy_above_hull_meV_per_atom": 0, "magnetic_order": "none"}, "notes_on_the_results": {"notes": ["The highest energy at which K 3p holds most of the states is −12.80 eV, and the next band begins 0.05 eV above that."]}, "run_times": {"this_property": ["Our DFT code, r²SCAN+rVV10 single point with density of states (10 atoms, 84 k-points, 840-point k-mesh for the density of states): 52 s on 16 vCPUs (Intel Xeon)."]}}